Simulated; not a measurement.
{"formula": "Rb5PtAs2", "space_group": "P6_3/mmc", "property": "orbital make-up of the electronic states", "method": {"name": "r²SCAN+rVV10, with Löwdin's projections of the states", "program": "our DFT code", "known_error": "In our tests on 61 crystals, our DFT code and VASP agreed within 0.05 eV on a centre and 1 point on a share nine times in ten, but another choice of orbitals often changes a share by 10 to 60% of itself, and typically moves a centre by 0.1 eV, or by 0.3 for an early metal's d and 0.7 for a metal's p."}, "notes": ["Our DFT code projects the states on free atoms' orbitals, made orthogonal by Löwdin's method, and our own script averages over energy, so counts and shares are approximate.", "A shell's centre is the mean energy of the middle 80% of its filled states, over all its element's atoms, and its marks are the means around their 10% and 90% points. Its count includes its share of the bonds, so a formally empty shell has one too.", "Energies are from the Fermi level, and states are counted down to −12 eV, or −17 for Rb 4p, As 4s and As 4p. A shell may have gaps between its marks, so its centre is a mean and needn't be a level. Weight in a distant band can pull a mark far out, and the centre too.", "Densities of states are of both spins, and are converged to about 5%, except beside narrow peaks and in dips. Those at the Fermi level are averaged over about 0.1 eV, so beside a steep edge they take in its tail.", "The empty d shell of Rb isn't projected on, though those of Ca, Sr and Ba are. So the other atoms' figures take in part of that weight, and can read up to about a fifth higher than they would beside one of those three.", "The rest of the states lies in shells that aren't named, such as most elements' outer s, or in no orbital, as between the atoms. Most metals' empty p shells aren't projected on, so their neighbours' counts and shares take in part of that weight.", "These states are calculated without spin–orbit coupling, which would split Pt 5d and Rb 4p.", "The remaining notes are on the crystal's structure and ground state.", "The ground state's two gaps alone don't show whether spin–orbit coupling has inverted the bands.", "r²SCAN+rVV10 can give a metal moments that are too large, or that the real one lacks, and can choose the wrong order."], "caution": "The crystal's structure or ground state is in some doubt; see the notes after the results.", "structure": {"cell": {"a": 5.867, "c": 19.613}, "sites": [["Rb", "2c", "1/3", "2/3", 0.25], ["Rb", "4e", 0, 0, 0.1576], ["Rb", "4f", "1/3", "2/3", 0.0495], ["Pt", "2d", "1/3", "2/3", 0.75], ["As", "4f", "1/3", "2/3", 0.627]], "relaxed_in": "r²SCAN+rVV10", "starting_structure": "a guess, made by putting other elements into another crystal's structure, and relaxing or resizing it with learned potentials"}, "values": {"filled_shells": {"Rb 4p": {"electrons_per_atom": 6.0, "centre_eV": -12.79, "lower_mark_eV": -13.1, "upper_mark_eV": -12.5}, "Pt 5d": {"electrons_per_atom": 9.2, "centre_eV": -2.51, "lower_mark_eV": -3.6, "upper_mark_eV": -1.3}, "As 4s": {"electrons_per_atom": 1.8, "centre_eV": -9.97, "lower_mark_eV": -10.7, "upper_mark_eV": -8.1}, "As 4p": {"electrons_per_atom": 4.4, "centre_eV": -1.72, "lower_mark_eV": -3.7, "upper_mark_eV": -0.4}}, "states_at_the_fermi_level_per_eV_per_atom": 0.26, "mean_states_per_eV_per_atom_in_ranges_from_the_fermi_level": {"−1.5 to 0 eV": 0.55, "−0.3 to 0 eV": 0.5, "0 to 0.3 eV": 0.42, "0 to 1.5 eV": 0.23}, "shares_at_the_fermi_level_percent": {"As 4p": 59, "Pt 5d": 27, "the rest": 14}, "states_at_the_fermi_level_per_eV_per_atom_of_its_element": {"Pt 5d": 0.56, "As 4s": 0.003, "As 4p": 0.61}}, "ground_state": {"method": "r²SCAN+rVV10", "program": "our DFT code", "energy_above_hull_meV_per_atom": 0, "magnetic_order": "antiferromagnetic", "kind_of_order_is_decided_in_this_method": false}, "notes_on_the_results": {"notes": ["Within 1.5 eV of the Fermi level the density of states, per eV and atom and averaged over about 0.1 eV, is highest (1.34) at −1.40 eV. It stays above half of that from −1.68 to −1.23 eV, which reaches beyond those 1.5 eV. Unaveraged, it is under 0.002, as in a gap or a very light band, from about −0.99 to −0.74 eV.", "The remaining notes are on the crystal's structure and ground state.", "The magnetic order is undecided, since the lowest states are too close to rank with confidence."]}, "run_times": {"this_property": ["Our DFT code, r²SCAN+rVV10 single point with density of states (16 atoms, 147 k-points, 676-point k-mesh for the density of states, spin-polarised): 4.4 min on 16 vCPUs (Intel Xeon)."]}}